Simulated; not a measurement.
{"material": "R-3 MnTiO₃(0001) on P6₃/mmc Li₃P(0001)", "family": "junctions of semiconductors and insulators", "design": {"substrate": "Li3P", "film": "MnTiO3", "fit": 1}, "method": "One abrupt interface between two stoichiometric slabs in vacuum, at 0 K, with the film strained to the substrate. Indices are on the axes of each space group's standard setting. Each crystal was relaxed beforehand in r²SCAN+rVV10 in VASP. The learned potential PET-MAD ranked its faces and endings, and with D3 chose the arrangement, and but for magnetic metals and some other magnets set the film's thinning and inner displacements and each slab's far face, which DFT holds as they are. r²SCAN+rVV10 in our DFT code (PAW, 480 eV, dipole correction) relaxed up to 6 Å on each side of the interface, and the same atoms of each slab alone, for up to three pairs of endings. The values are those of the pair with the highest work of separation less the cost of its two cuts, which is the potential's less what the bare slabs gain in DFT. Band edges are those of the unstrained bulk crystals in HSE06, plus any spin–orbit shift from r²SCAN in VASP, lined up by the atoms' potentials in each slab's middle, and followed to the interface along any field there.", "check_against_measurements": {"summary": "The valence offsets were compared with published measurements on 103 pairs, whatever face was measured, and the conduction offsets on 40, many of them derived from measured gaps. They were 0.91 and 0.93 eV off (root mean square). Half of the valence offsets were within 0.38 eV, but 19 missed by over 1 eV, and the worst by 3.9 eV. Sorted afterwards, those with a face that is said to be made neutral by a partly filled plane, or with a warning of a field, did no better than predicting no change, and those with a gap of over 6 eV were about 1.2 eV off. The work and the dipole are unchecked. About a fifth of the library was added after this comparison: most of its magnets, ordered alloys and semimetals, every crystal of over 24 atoms, and those with Pr, Nd or a noble gas.", "properties": {"valence offset": {"bar": "missed, with a mean error in a change of 0.92 eV, against a bar of 0.35 and 1.76 for predicting no change", "least_change_taken_as_resolved": "0.95 eV"}, "conduction offset": {"bar": "missed, with a mean error in a change of 0.70 eV, against a bar of 0.35 and 1.42 for predicting no change", "least_change_taken_as_resolved": "0.95 eV"}}}, "known_limit": "Our DFT code often warns that a k-mesh, which is shifted off Γ, lacks the crystal's symmetry. For 107 bulk crystals with that warning, the HSE06 gaps were within 0.1 eV of VASP's. Its effect on the slabs is untested.", "warnings": ["HSE06 can miss a magnet's gap by over 1 eV. It makes those of iron(III)'s and chromium(III)'s oxides too wide, and those of manganese(II)'s compounds too narrow.", "Nothing tests how far the two crystals would react in time, or whether this interface could be grown. Other faces, endings or oxygen contents can give very different values."], "caution": "Some of these results are doubtful; see the notes after them.", "substrate": {"formula": "Li3P", "space_group": "P6_3/mmc", "lattice_lengths_A": [4.221, 4.221, 7.534], "face": "(0001)", "cells_in_the_ending": 1, "outer_planes_before_relaxing": "Li, LiP at 1.3 Å, Li at 2.5 Å", "on_the_relaxed_bare_face": "each element's outermost atom lies at a depth of 0.0 Å for Li and 1.1 Å for P", "hse06_gap_eV": 1.28, "r2scan_rvv10_gap_without_spin_orbit_coupling_eV": 1.05, "spin_orbit_coupling_included": false, "bare_ionisation_energy_eV": 3.39, "bare_electron_affinity_eV": 2.11}, "film": {"formula": "MnTiO3", "space_group": "R-3", "lattice_lengths_A": [5.113, 5.113, 14.144], "face": "(0001)", "cells_in_the_ending": 1, "outer_planes_before_relaxing": "Mn, O₃ at 0.9 Å, Ti at 1.7 Å, Ti at 2.3 Å", "on_the_relaxed_bare_face": "each element's outermost atom lies at a depth of 0.0 Å for Mn, 0.6 Å for O and 1.5 Å for Ti", "space_group_note": "The group is that without the spins. The cell was relaxed in a magnetic order of lower symmetry.", "note": "The lattice lengths are the unstrained crystal's, and the bare levels the strained film's.", "hse06_gap_eV": 3.36, "r2scan_rvv10_gap_without_spin_orbit_coupling_eV": 1.86, "spin_orbit_coupling_included": false, "bare_ionisation_energy_eV": 4.42, "bare_electron_affinity_eV": 1.06}, "fit": "3 cells of MnTiO₃(0001) on 4 of Li₃P(0001), with [01-10] along [11-20], in 61.7 Å² and 216 atoms; the film is strained by −4.7% and −4.7% in the plane and +2.6% along its normal", "values": {"valence_offset_eV": -1.41, "conduction_offset_eV": 0.66, "work_of_separation_J_per_m2": 1.92, "shortest_distance_across_A": 1.92, "interface_dipole_eV": -0.39, "alignment": "straddling (type I), with the lower conduction edge in Li₃P and the higher valence edge in Li₃P"}, "standard_errors": {}, "definitions": {"valence_offset_eV": "The film's valence edge less the substrate's.", "conduction_offset_eV": "The film's conduction edge less the substrate's.", "work_of_separation_J_per_m2": "The energy to part the interface into two relaxed slabs, with the film still strained.", "shortest_distance_across_A": "The shortest distance between an atom of the substrate and one of the film.", "interface_dipole_eV": "How far joining raises the film's levels against the substrate's, from where a common vacuum level puts them."}, "search": ["the learned potential PET-MAD, with D3's dispersion, relaxed 32 placings, and has a work of separation of 1.84 J/m² for this one", "Li₃P ends, before relaxing and in one cell of its face, in Li, LiP at 1.3 Å, Li at 2.5 Å", "MnTiO₃ ends, before relaxing and in one cell of its face, in Mn, O₃ at 0.9 Å, Ti at 1.7 Å, Ti at 2.3 Å", "the potential has no spin, and was given Mg in place of Mn"], "other_endings": [], "bonding": "shortest distance across 1.92 Å (O–Li, the film's atom first); contacts within 1.17 times their covalent radii and 0.7 Å of both atoms' shortest: O–Li 14.6 per nm² at 1.92–1.99 Å, Mn–P 4.9 per nm² at 2.48–2.49 Å, Ti–Li 4.9 per nm² at 2.62–2.69 Å, Mn–Li 9.7 per nm² at 2.87–2.93 Å", "magnetism": ["bulk MnTiO₃ is antiferromagnetic, with 4.4 µB on Mn, which came lowest from 8 collinear starts in VASP's r²SCAN before it was relaxed, though another nearly ties with it; longer and non-collinear orders weren't tried, and the real crystal's may differ", "in our DFT code's spheres, which differ from VASP's, its magnetic atoms nearest the interface have 3.8 to 3.9 µB on Mn, against 3.7 µB on Mn at the bare face; inside the slab they have 3.9 µB on Mn", "MnTiO₃'s cells are counted as magnetic ones, and its slab's moments needn't cancel", "with spins started as in the bulk, the joined cell has 0.0 µB, and its parts 0.0"], "moments_of_the_structures_atoms_bohr_magnetons": [-0.0, -0.0, -0.0, -0.0, -0.0, -0.0, -0.0, -0.0, -0.0, -0.0, -0.0, -0.0, -0.0, -0.0, -0.0, -0.0, -0.0, -0.0, -0.0, -0.0, -0.01, -0.01, -0.01, 0.0, -0.0, -0.0, -0.0, -0.0, -0.0, -0.0, -0.0, -0.0, -0.0, -0.0, -0.0, -0.0, -0.0, -0.0, -0.0, -0.0, -0.0, -0.0, -0.0, -0.0, -0.01, -0.01, -0.01, -0.0, -0.0, -0.0, -0.0, -0.0, -0.0, -0.0, -0.0, -0.0, -0.0, -0.0, -0.0, -0.0, -0.0, -0.0, -0.0, -0.0, -0.0, -0.0, -0.0, -0.0, -0.01, -0.01, -0.01, -0.0, -0.0, -0.0, -0.0, -0.0, -0.0, -0.0, -0.0, -0.0, -0.0, -0.0, -0.0, -0.0, -0.0, -0.0, -0.0, -0.0, -0.0, -0.0, -0.0, -0.0, -0.01, -0.01, -0.06, -0.0, 3.64, 0.04, 0.04, 0.04, 0.05, 0.01, 0.01, 0.01, 0.01, -3.83, 3.84, 0.0, 0.0, 0.0, -0.01, 0.01, -0.01, -0.01, -0.01, -3.87, 3.87, 0.01, 0.01, 0.01, -0.0, 0.01, -0.01, -0.01, -0.01, -3.93, 3.94, 0.0, 0.0, 0.0, -0.01, -0.04, -0.02, -0.04, -0.04, -3.86, 3.64, 0.04, 0.04, 0.04, 0.05, 0.01, 0.01, 0.01, 0.01, -3.83, 3.84, 0.0, 0.0, 0.0, -0.01, 0.01, -0.01, -0.01, -0.01, -3.87, 3.87, 0.01, 0.01, 0.01, -0.0, 0.01, -0.01, -0.01, -0.01, -3.92, 3.94, 0.0, 0.0, 0.0, -0.01, -0.04, -0.04, -0.02, -0.04, -3.86, 3.64, 0.04, 0.04, 0.04, 0.05, 0.01, 0.01, 0.01, 0.01, -3.83, 3.84, 0.0, 0.0, 0.0, -0.01, 0.01, -0.01, -0.01, -0.01, -3.87, 3.87, 0.01, 0.01, 0.01, -0.0, 0.01, -0.01, -0.01, -0.01, -3.9, 3.94, 0.0, 0.0, 0.0, -0.01, -0.05, -0.04, -0.04, -0.02, -3.85], "structure": {"cell_A": [[8.442, 0.0, 0.0], [-4.221, 7.311, 0.0], [0.0, 0.0, 53.76]], "symbols": "Li Li P Li Li Li P Li Li Li P Li Li Li P Li Li Li P Li Li Li P Li Li Li P Li Li Li P Li Li Li P Li Li Li P Li Li Li P Li Li Li P Li Li Li P Li Li Li P Li Li Li P Li Li Li P Li Li Li P Li Li Li P Li Li Li P Li Li Li P Li Li Li P Li Li Li P Li Li Li P Li Li Li P Li Mn O O O Ti Ti O O O Mn Mn O O O Ti Ti O O O Mn Mn O O O Ti Ti O O O Mn Mn O O O Ti Ti O O O Mn Mn O O O Ti Ti O O O Mn Mn O O O Ti Ti O O O Mn Mn O O O Ti Ti O O O Mn Mn O O O Ti Ti O O O Mn Mn O O O Ti Ti O O O Mn Mn O O O Ti Ti O O O Mn Mn O O O Ti Ti O O O Mn Mn O O O Ti Ti O O O Mn", "substrate_atoms": 96, "positions_from_the_learned_potential_A": [[2.11, 1.22, 6.88], [4.22, 7.31, 8.12], [-0.0, 2.44, 8.01], [2.11, 1.22, 9.3], [-0.0, 2.44, 10.54], [0.0, 0.0, 11.77], [2.11, 1.22, 11.77], [0.0, 2.44, 13.03], [2.11, 1.22, 14.29], [0.0, 0.0, 15.54], [0.0, 2.44, 15.54], [2.11, 1.22, 16.79], [0.0, 2.44, 18.06], [0.0, 0.0, 19.31], [2.11, 1.22, 19.31], [0.0, 2.44, 20.56], [2.11, 1.22, 21.82], [4.22, 7.3, 23.05], [0.0, 2.44, 23.02], [2.12, 1.18, 24.24], [-0.0, 2.44, 25.51], [4.19, 7.27, 26.34], [2.02, 1.19, 26.66], [0.0, 2.43, 28.02], [0.0, 4.88, 6.88], [6.33, 3.66, 8.12], [-2.11, 6.09, 8.01], [-0.0, 4.87, 9.3], [-2.11, 6.09, 10.54], [-2.11, 3.66, 11.77], [0.0, 4.87, 11.77], [-2.11, 6.09, 13.03], [0.0, 4.87, 14.29], [-2.11, 3.66, 15.54], [-2.11, 6.09, 15.54], [0.0, 4.87, 16.79], [-2.11, 6.09, 18.06], [-2.11, 3.66, 19.31], [0.0, 4.87, 19.31], [-2.11, 6.09, 20.56], [0.0, 4.87, 21.82], [6.32, 3.66, 23.05], [-2.1, 6.09, 23.05], [0.03, 4.9, 24.24], [-2.07, 6.12, 25.71], [-2.13, 3.71, 26.35], [0.08, 4.81, 26.67], [-1.39, 4.91, 28.64], [6.33, 1.22, 6.88], [-0.0, 7.31, 8.12], [4.22, 2.44, 8.01], [6.33, 1.22, 9.3], [4.22, 2.44, 10.54], [4.22, 0.0, 11.77], [6.33, 1.22, 11.77], [4.22, 2.44, 13.03], [6.33, 1.22, 14.29], [4.22, 0.0, 15.54], [4.22, 2.44, 15.54], [6.33, 1.22, 16.79], [4.22, 2.44, 18.06], [4.22, 0.0, 19.31], [6.33, 1.22, 19.31], [4.22, 2.44, 20.56], [6.33, 1.22, 21.82], [-0.0, 7.31, 23.05], [4.21, 2.43, 23.05], [6.29, 1.23, 24.24], [4.23, 2.38, 25.71], [0.0, 7.31, 27.01], [6.35, 1.31, 26.67], [2.86, 2.41, 28.63], [4.22, 4.88, 6.88], [2.11, 3.66, 8.12], [2.11, 6.09, 8.01], [4.22, 4.87, 9.3], [2.11, 6.09, 10.54], [2.11, 3.66, 11.77], [4.22, 4.87, 11.77], [2.11, 6.09, 13.03], [4.22, 4.87, 14.29], [2.11, 3.66, 15.54], [2.11, 6.09, 15.54], [4.22, 4.87, 16.79], [2.11, 6.09, 18.06], [2.11, 3.66, 19.31], [4.22, 4.87, 19.31], [2.11, 6.09, 20.56], [4.22, 4.87, 21.82], [2.12, 3.66, 23.05], [2.11, 6.1, 23.06], [4.22, 4.87, 24.3], [2.06, 6.11, 25.71], [2.17, 3.65, 26.35], [4.22, 4.87, 26.75], [2.79, 7.28, 28.63], [5.64, 2.43, 46.88], [5.58, 4.23, 46.41], [3.01, 4.01, 46.41], [4.11, 6.35, 46.41], [-1.39, 4.86, 45.52], [4.23, 4.87, 45.04], [-2.74, 5.57, 44.14], [-0.11, 5.68, 44.14], [-1.33, 3.35, 44.14], [5.64, 2.43, 43.15], [-1.4, 4.87, 42.67], [2.75, 4.16, 41.67], [4.36, 6.5, 41.67], [5.58, 3.93, 41.67], [4.23, 4.87, 40.82], [5.64, 2.43, 40.27], [2.9, 5.57, 39.41], [-2.93, 5.67, 39.41], [4.29, 3.36, 39.41], [-1.39, 4.87, 38.41], [4.23, 4.87, 37.84], [-0.06, 4.16, 36.84], [5.77, 4.07, 36.84], [-1.45, 6.37, 36.84], [5.64, 2.43, 35.98], [-1.39, 4.87, 35.43], [0.09, 5.57, 34.57], [-1.53, 3.23, 34.57], [-2.75, 5.8, 34.57], [4.23, 4.87, 33.59], [5.64, 2.43, 33.11], [5.56, 4.16, 32.09], [2.96, 4.07, 32.09], [4.19, 6.37, 32.09], [-1.4, 4.88, 31.28], [4.24, 4.87, 30.66], [-2.72, 5.58, 29.86], [-0.13, 5.69, 29.91], [-1.29, 3.34, 29.78], [1.45, 0.0, 28.94], [-2.8, 7.3, 46.88], [1.36, 1.79, 46.41], [7.23, 1.57, 46.41], [-0.11, 3.92, 46.41], [2.83, 2.43, 45.52], [0.01, 2.43, 45.04], [1.48, 3.13, 44.14], [4.11, 3.24, 44.14], [2.89, 0.91, 44.14], [-2.8, 7.3, 43.15], [2.83, 2.43, 42.67], [6.97, 1.73, 41.67], [0.14, 4.07, 41.67], [1.36, 1.5, 41.67], [0.01, 2.43, 40.82], [-2.8, 7.3, 40.27], [-1.32, 3.13, 39.41], [1.29, 3.23, 39.41], [0.07, 0.92, 39.41], [2.83, 2.43, 38.41], [0.01, 2.43, 37.84], [4.16, 1.73, 36.84], [1.55, 1.63, 36.84], [2.77, 3.93, 36.84], [-2.8, 7.3, 35.98], [2.83, 2.43, 35.43], [4.31, 3.13, 34.57], [2.69, 0.79, 34.57], [1.47, 3.36, 34.57], [0.01, 2.43, 33.62], [-2.8, 7.31, 33.11], [1.34, 1.74, 32.11], [7.19, 1.63, 32.11], [-0.05, 3.92, 32.11], [2.84, 2.43, 31.27], [0.02, 2.43, 30.74], [1.45, 3.11, 29.78], [4.11, 3.22, 29.86], [2.91, 0.92, 29.9], [1.39, 4.89, 28.94], [1.42, 4.86, 46.88], [1.36, 6.67, 46.41], [-1.21, 6.45, 46.41], [4.11, 1.48, 46.41], [2.83, 7.3, 45.52], [0.01, 7.3, 45.04], [5.7, 0.7, 44.14], [-0.11, 0.8, 44.14], [2.89, 5.79, 44.14], [1.42, 4.87, 43.15], [2.83, 7.3, 42.67], [-1.47, 6.6, 41.67], [4.36, 1.63, 41.67], [1.36, 6.37, 41.67], [0.01, 7.3, 40.82], [1.42, 4.87, 40.27], [2.9, 0.7, 39.41], [5.51, 0.79, 39.41], [0.07, 5.8, 39.41], [2.83, 7.3, 38.41], [0.01, 7.3, 37.84], [4.16, 6.6, 36.84], [1.55, 6.5, 36.84], [6.99, 1.5, 36.84], [1.42, 4.87, 35.98], [2.83, 7.3, 35.43], [0.09, 0.7, 34.57], [2.69, 5.67, 34.57], [5.7, 0.92, 34.57], [0.01, 7.3, 33.64], [1.42, 4.86, 33.11], [1.36, 6.62, 32.16], [-1.25, 6.48, 32.15], [4.15, 1.5, 32.15], [2.81, 7.29, 31.27], [0.01, 7.3, 30.76], [5.7, 0.68, 29.91], [-0.12, 0.85, 29.77], [2.87, 5.8, 29.86], [5.63, 2.39, 28.95]], "relaxed_positions_A": [[2.11, 1.22, 6.88], [4.22, 7.31, 8.12], [-0.0, 2.44, 8.01], [2.11, 1.22, 9.3], [-0.0, 2.44, 10.54], [0.0, 0.0, 11.77], [2.11, 1.22, 11.77], [0.0, 2.44, 13.03], [2.11, 1.22, 14.29], [0.0, 0.0, 15.54], [0.0, 2.44, 15.54], [2.11, 1.22, 16.79], [0.0, 2.44, 18.06], [0.0, 0.0, 19.31], [2.11, 1.22, 19.31], [0.0, 2.44, 20.56], [2.11, 1.22, 21.82], [4.22, 7.3, 23.03], [0.0, 2.44, 23.04], [2.13, 1.17, 24.25], [-0.0, 2.44, 25.51], [4.19, 7.26, 26.34], [2.01, 1.19, 26.7], [0.01, 2.43, 28.06], [0.0, 4.88, 6.88], [6.33, 3.66, 8.12], [-2.11, 6.09, 8.01], [-0.0, 4.87, 9.3], [-2.11, 6.09, 10.54], [-2.11, 3.66, 11.77], [0.0, 4.87, 11.77], [-2.11, 6.09, 13.03], [0.0, 4.87, 14.29], [-2.11, 3.66, 15.54], [-2.11, 6.09, 15.54], [0.0, 4.87, 16.79], [-2.11, 6.09, 18.06], [-2.11, 3.66, 19.31], [0.0, 4.87, 19.31], [-2.11, 6.09, 20.56], [0.0, 4.87, 21.82], [6.32, 3.66, 23.04], [-2.1, 6.09, 23.08], [0.03, 4.92, 24.25], [-2.06, 6.13, 25.74], [-2.14, 3.71, 26.35], [0.08, 4.8, 26.7], [-1.43, 4.91, 28.64], [6.33, 1.22, 6.88], [-0.0, 7.31, 8.12], [4.22, 2.44, 8.01], [6.33, 1.22, 9.3], [4.22, 2.44, 10.54], [4.22, 0.0, 11.77], [6.33, 1.22, 11.77], [4.22, 2.44, 13.03], [6.33, 1.22, 14.29], [4.22, 0.0, 15.54], [4.22, 2.44, 15.54], [6.33, 1.22, 16.79], [4.22, 2.44, 18.06], [4.22, 0.0, 19.31], [6.33, 1.22, 19.31], [4.22, 2.44, 20.56], [6.33, 1.22, 21.82], [-0.0, 7.31, 23.03], [4.21, 2.43, 23.08], [6.28, 1.22, 24.25], [4.23, 2.37, 25.74], [0.01, 7.31, 27.13], [6.36, 1.32, 26.7], [2.88, 2.45, 28.63], [4.22, 4.88, 6.88], [2.11, 3.66, 8.12], [2.11, 6.09, 8.01], [4.22, 4.87, 9.3], [2.11, 6.09, 10.54], [2.11, 3.66, 11.77], [4.22, 4.87, 11.77], [2.11, 6.09, 13.03], [4.22, 4.87, 14.29], [2.11, 3.66, 15.54], [2.11, 6.09, 15.54], [4.22, 4.87, 16.79], [2.11, 6.09, 18.06], [2.11, 3.66, 19.31], [4.22, 4.87, 19.31], [2.11, 6.09, 20.56], [4.22, 4.87, 21.82], [2.12, 3.66, 23.03], [2.11, 6.1, 23.08], [4.22, 4.88, 24.32], [2.05, 6.12, 25.74], [2.17, 3.65, 26.34], [4.21, 4.88, 26.78], [2.81, 7.25, 28.63], [5.64, 2.43, 47.09], [5.59, 4.23, 46.61], [3.01, 4.01, 46.61], [4.11, 6.35, 46.62], [-1.39, 4.87, 45.73], [4.23, 4.87, 45.25], [-2.74, 5.57, 44.35], [-0.11, 5.68, 44.35], [-1.33, 3.35, 44.35], [5.64, 2.43, 43.36], [-1.39, 4.87, 42.87], [2.75, 4.16, 41.88], [4.37, 6.5, 41.88], [5.58, 3.93, 41.88], [4.23, 4.87, 41.02], [5.64, 2.43, 40.47], [2.9, 5.57, 39.62], [-2.93, 5.67, 39.62], [4.29, 3.36, 39.62], [-1.39, 4.87, 38.61], [4.23, 4.87, 38.05], [-0.06, 4.16, 37.04], [5.77, 4.07, 37.04], [-1.45, 6.37, 37.05], [5.64, 2.43, 36.19], [-1.39, 4.87, 35.64], [0.09, 5.57, 34.78], [-1.53, 3.23, 34.78], [-2.75, 5.8, 34.78], [4.23, 4.87, 33.71], [5.64, 2.43, 33.18], [5.57, 4.17, 32.12], [2.96, 4.06, 32.12], [4.17, 6.37, 32.12], [-1.4, 4.88, 31.25], [4.23, 4.87, 30.69], [-2.72, 5.6, 29.87], [-0.13, 5.7, 29.9], [-1.29, 3.34, 29.78], [1.46, 0.0, 28.8], [-2.8, 7.3, 47.09], [1.36, 1.79, 46.61], [7.23, 1.58, 46.61], [-0.11, 3.92, 46.62], [2.83, 2.43, 45.73], [0.01, 2.43, 45.25], [1.48, 3.14, 44.35], [4.11, 3.24, 44.35], [2.89, 0.91, 44.35], [-2.8, 7.3, 43.36], [2.83, 2.43, 42.87], [6.97, 1.73, 41.88], [0.14, 4.07, 41.88], [1.36, 1.5, 41.88], [0.01, 2.43, 41.02], [-2.8, 7.3, 40.47], [-1.32, 3.13, 39.62], [1.29, 3.23, 39.62], [0.07, 0.93, 39.62], [2.83, 2.43, 38.61], [0.01, 2.43, 38.05], [4.16, 1.73, 37.04], [1.55, 1.63, 37.04], [2.77, 3.93, 37.05], [-2.8, 7.3, 36.19], [2.83, 2.43, 35.64], [4.31, 3.13, 34.78], [2.7, 0.79, 34.78], [1.48, 3.36, 34.78], [0.01, 2.43, 33.73], [-2.81, 7.31, 33.18], [1.35, 1.75, 32.13], [7.19, 1.62, 32.13], [-0.06, 3.93, 32.13], [2.84, 2.43, 31.25], [0.01, 2.43, 30.75], [1.45, 3.11, 29.77], [4.12, 3.22, 29.88], [2.91, 0.92, 29.9], [1.39, 4.9, 28.8], [1.42, 4.87, 47.09], [1.36, 6.67, 46.61], [-1.21, 6.45, 46.61], [4.11, 1.48, 46.62], [2.83, 7.3, 45.73], [0.01, 7.3, 45.25], [5.7, 0.7, 44.35], [-0.11, 0.81, 44.35], [2.89, 5.79, 44.35], [1.42, 4.87, 43.36], [2.83, 7.3, 42.87], [-1.47, 6.6, 41.88], [4.37, 1.63, 41.88], [1.36, 6.37, 41.88], [0.01, 7.3, 41.02], [1.42, 4.87, 40.47], [2.9, 0.7, 39.62], [5.51, 0.79, 39.62], [0.07, 5.8, 39.62], [2.83, 7.3, 38.61], [0.01, 7.3, 38.05], [4.16, 6.6, 37.04], [1.55, 6.5, 37.04], [6.99, 1.5, 37.05], [1.42, 4.87, 36.19], [2.83, 7.3, 35.64], [0.09, 0.7, 34.78], [2.7, 5.67, 34.78], [5.7, 0.93, 34.78], [0.01, 7.3, 33.75], [1.42, 4.86, 33.18], [1.37, 6.64, 32.18], [-1.24, 6.46, 32.18], [4.13, 1.5, 32.18], [2.82, 7.3, 31.25], [0.01, 7.3, 30.78], [5.7, 0.67, 29.9], [-0.12, 0.85, 29.77], [2.86, 5.79, 29.88], [5.63, 2.39, 28.81]], "largest_force_eV_per_A": 0.047}, "notes_on_the_results": {"warnings": ["In the slab of MnTiO₃, the elements' potentials have shifted from the bulk's by amounts that differ by 0.62 eV, and their mean places its edges.", "The joined cell has rearranged, moving an atom of Li in Li₃P by 1.5 Å, and another search could end elsewhere."]}, "run_times": ["structure search with the learned potential PET-MAD and D3 (216 atoms): 292 s on 16 vCPUs (Intel Xeon).", "r²SCAN+rVV10 potentials and edges of a bulk crystal in our DFT code, 2 runs (8 to 10 atoms): 4 to 14 s each on 16 vCPUs (AMD EPYC).", "HSE06 band edges of a bulk crystal in our DFT code, 2 runs (8 to 10 atoms): 5 to 20 s each on 16 vCPUs (AMD EPYC).", "r²SCAN+rVV10 relaxation of a slab in our DFT code, 3 runs (96 to 216 atoms): 25 to 1,084 s each on 16 vCPUs (AMD EPYC, Intel Xeon).", "r²SCAN+rVV10 single point of a slab in our DFT code (216 atoms): 465 s on 60 vCPUs (Intel Xeon).", "r²SCAN+rVV10 single point of a slab in our DFT code, 2 runs (96 to 120 atoms): 21 to 526 s each on 16 vCPUs (AMD EPYC, Intel Xeon)."]}